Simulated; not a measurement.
{"formula": "YPt2B2", "space_group": "C2/c", "property": "Bader charges", "method": {"name": "r²SCAN, with Bader's analysis of the density", "program": "our DFT code", "known_error": "In our tests on over 100 crystals, our DFT code's and VASP's mean charges of an element differed by 0.01 e in the median, and by about 0.3 e at most, in perchlorates, where our DFT code's match a calculation with all the electrons."}, "notes": ["A Bader charge is not an oxidation state: in a salt it's usually smaller, and in an alloy it also counts how the atoms share the space.", "Our own script averages the atoms' charges, and gives any maximum of the density on a bond between two like atoms of a non-metal or metalloid to those atoms.", "Electrons between the atoms, as in an electride, count as an atom's unless the density has a maximum there.", "The values leave out spin–orbit coupling."], "structure": {"cell": {"a": 8.857, "b": 5.516, "c": 7.389, "beta": 126.69}, "sites": [["Y", "4e", 0, 0.1354, 0.25], ["Pt", "8f", 0.181, 0.346, 0.7962], ["B", "8f", 0.1015, 0.4238, 0.0218]], "relaxed_in": "r²SCAN", "starting_structure": "a guess, made by putting other elements into another crystal's structure, and relaxing or resizing it with learned potentials"}, "values": {"mean_charges_e": {"Y": 1.87, "Pt": -0.94, "B": 0.01}, "mean_basin_volumes_Å3": {"Y": 14.5, "Pt": 20.9, "B": 8.0}}, "ground_state": {"method": "r²SCAN", "program": "our DFT code", "energy_above_hull_meV_per_atom": 68, "magnetic_order": "none"}, "run_times": {"this_property": ["Our DFT code, r²SCAN single point with Bader charges (10 atoms, 576 k-points): 12 s on 16 vCPUs (AMD EPYC)."]}}